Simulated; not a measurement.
{"series": "Reactions with BH3 in the gas: exchange of ligands, by its B–H, at a precursor's Br", "what_changes": "the precursor, which may be a fragment of one or the product of its earlier exchanges, and may never have been made", "about": "These values are gathered from the members' own records, and the series may have further members that aren't given here. A pair of members is compared in the methods that have both. The methods disagree on it if two put it in opposite orders, each by more than any stated margin, and it's otherwise too close to tell if one is within that margin. Signs are counted likewise. A percentage is null where the mean size is within the margin. Agreement between methods doesn't show that they're right.", "quantities": [{"quantity": "the reaction's enthalpy at 298 K, in kJ/mol", "methods_and_checks": ["Single points in def2-TZVPD in PySCF, on ωB97X-D3(BJ) structures (or in a few cases ωB97X-V's) that the learned potential OrbMol-v2 proposed, with harmonic thermal terms. Each is one reaction of free molecules in the gas, which was listed by rule, and the pair may react faster in another way. Against measurements on small molecules, ωB97M-V missed three of our five marks. Its reaction enthalpies are off by 7 kJ/mol on average (8%) in 27 cases with no transition metal, which passed, and by 20 (24%) in 14 with one, which missed. Its 16 rates of abstraction are off threefold on average, which passed. Its 12 other rates are off twentyfold, and their changes between like cases by 106%, which missed. The worst are its only two of transition metals: Ti(NMe2)4 with NH3 is ten million times too slow, for no known reason, and Fe(CO)4 with H2, which changes spin, 20,000 times too fast. Its 20 activation energies are off by 7 kJ/mol (42%), which missed. In that order CCSD(T), which lacks that Ti case, is off by 6%, 16%, elevenfold, eightfold and 21%. Four more cases have no calculated rate. Nearly all the rates are of silanes and germanes, and none is of Mo, W, Ru, Rh or Ir, nor of an exchange between centres, a silylation, an addition to an oxo or a transfer of O."], "members": [{"member": "BBr3 + BH3 → BHBr2 + BH2Br", "note": "Its own record has doubts.", "ωB97M-V": -26.4, "PW6B95-D3(BJ)": -29.0, "PBE0-D3(BJ)": -28.1, "r²SCAN-D4": -27.9}, {"member": "BHBr2 + BH3 → BH2Br + BH2Br", "ωB97M-V": -11.9, "PW6B95-D3(BJ)": -13.3, "PBE0-D3(BJ)": -12.6, "r²SCAN-D4": -11.9}, {"member": "MoBr4 + BH3 → MoHBr3 + BH2Br (MoBr4 as a triplet) (MoHBr3 as a triplet)", "ωB97M-V": 21.8, "PW6B95-D3(BJ)": 33.4, "PBE0-D3(BJ)": 28.3, "r²SCAN-D4": 32.5}, {"member": "MoH(O)2Br + BH3 → MoH2(O)2 + BH2Br", "note": "Its own record has doubts.", "ωB97M-V": 60.6, "PW6B95-D3(BJ)": 65.9, "PBE0-D3(BJ)": 63.6, "r²SCAN-D4": 68.9}, {"member": "MoO2Br2 + BH3 → MoH(O)2Br + BH2Br", "ωB97M-V": 37.4, "PW6B95-D3(BJ)": 45.9, "PBE0-D3(BJ)": 44.3, "r²SCAN-D4": 51.6}, {"member": "NbBr5 + BH3 → NbHBr4 + BH2Br", "ωB97M-V": -2.4, "PW6B95-D3(BJ)": 11.4, "PBE0-D3(BJ)": 5.3, "r²SCAN-D4": 12.5}, {"member": "ScBr3 + BH3 → ScHBr2 + BH2Br", "note": "Its own record has doubts.", "ωB97M-V": 126.6, "PW6B95-D3(BJ)": 132.7, "PBE0-D3(BJ)": 130.8, "r²SCAN-D4": 137.1}, {"member": "ScH2Br + BH3 → ScH3 + BH2Br", "note": "Its own record has doubts.", "ωB97M-V": 139.7, "PW6B95-D3(BJ)": 142.8, "PBE0-D3(BJ)": 140.4, "r²SCAN-D4": 144.9}, {"member": "ScHBr2 + BH3 → ScH2Br + BH2Br", "note": "Its own record has doubts.", "ωB97M-V": 134.8, "PW6B95-D3(BJ)": 139.2, "PBE0-D3(BJ)": 137.0, "r²SCAN-D4": 142.5}, {"member": "SiBr4 + BH3 → SiHBr3 + BH2Br", "ωB97M-V": -8.0, "PW6B95-D3(BJ)": -10.9, "PBE0-D3(BJ)": -12.0, "r²SCAN-D4": -13.1}, {"member": "SiH2Br2 + BH3 → SiH3Br + BH2Br", "ωB97M-V": -0.9, "PW6B95-D3(BJ)": -3.8, "PBE0-D3(BJ)": -4.3, "r²SCAN-D4": -4.7}, {"member": "SiHBr3 + BH3 → SiH2Br2 + BH2Br", "ωB97M-V": -2.3, "PW6B95-D3(BJ)": -5.0, "PBE0-D3(BJ)": -5.8, "r²SCAN-D4": -6.1}, {"member": "TaBr5 + BH3 → TaHBr4 + BH2Br", "ωB97M-V": 19.3, "PW6B95-D3(BJ)": 27.8, "PBE0-D3(BJ)": 22.0, "r²SCAN-D4": 25.5}, {"member": "TaH2Br3 + BH3 → TaH3Br2 + BH2Br", "note": "Its own record has doubts.", "ωB97M-V": 58.6, "PW6B95-D3(BJ)": 69.4, "PBE0-D3(BJ)": 64.2, "r²SCAN-D4": 71.0}, {"member": "TaH3Br2 + BH3 → TaH4Br + BH2Br", "note": "Its own record has doubts.", "ωB97M-V": 110.7, "PW6B95-D3(BJ)": 116.4, "PBE0-D3(BJ)": 115.0, "r²SCAN-D4": 118.5}, {"member": "TaHBr4 + BH3 → TaH2Br3 + BH2Br", "ωB97M-V": 49.4, "PW6B95-D3(BJ)": 55.1, "PBE0-D3(BJ)": 51.7, "r²SCAN-D4": 53.8}, {"member": "TiBr4 + BH3 → TiHBr3 + BH2Br", "ωB97M-V": 73.3, "PW6B95-D3(BJ)": 87.0, "PBE0-D3(BJ)": 85.4, "r²SCAN-D4": 95.4}, {"member": "TiH2Br2 + BH3 → TiH3Br + BH2Br", "note": "Its own record has doubts.", "ωB97M-V": 112.3, "PW6B95-D3(BJ)": 118.8, "PBE0-D3(BJ)": 117.0, "r²SCAN-D4": 124.6}, {"member": "TiH3Br + BH3 → TiH4 + BH2Br", "note": "Its own record has doubts.", "ωB97M-V": 117.6, "PW6B95-D3(BJ)": 122.7, "PBE0-D3(BJ)": 120.8, "r²SCAN-D4": 128.2}, {"member": "TiHBr3 + BH3 → TiH2Br2 + BH2Br", "note": "Its own record has doubts.", "ωB97M-V": 100.0, "PW6B95-D3(BJ)": 109.4, "PBE0-D3(BJ)": 107.8, "r²SCAN-D4": 116.6}, {"member": "WBr5 + BH3 → WHBr4 + BH2Br", "note": "Its own record has doubts.", "ωB97M-V": -18.4, "PW6B95-D3(BJ)": -8.2, "PBE0-D3(BJ)": -15.0, "r²SCAN-D4": -12.1}, {"member": "WH2Br3 + BH3 → WH3Br2 + BH2Br", "note": "Its own record has doubts.", "ωB97M-V": 23.2, "PW6B95-D3(BJ)": 30.1, "PBE0-D3(BJ)": 26.4, "r²SCAN-D4": 28.3}, {"member": "WH3Br2 + BH3 → WH4Br + BH2Br", "note": "Its own record has doubts.", "ωB97M-V": 66.4, "PW6B95-D3(BJ)": 71.5, "PBE0-D3(BJ)": 66.8, "r²SCAN-D4": 68.3}, {"member": "WHBr4 + BH3 → WH2Br3 + BH2Br", "note": "Its own record has doubts.", "ωB97M-V": -13.2, "PW6B95-D3(BJ)": -0.7, "PBE0-D3(BJ)": -7.2, "r²SCAN-D4": -1.8}], "agreement": {"margin": 4.0, "all methods": {"on_each_member's_sign": {"agree": 20, "disagree": 0, "too_close_to_tell": 4}, "on_each_pair's_order": {"agree": 254, "disagree": 3, "too_close_to_tell": 19}}, "PW6B95-D3(BJ) against ωB97M-V": {"on_each_member's_sign": {"agree": 20, "disagree": 0, "too_close_to_tell": 4}, "on_each_pair's_order": {"agree": 257, "disagree": 3, "too_close_to_tell": 16}, "mean_difference": 5.85, "mean_absolute_difference_as_percent_of_the_mean_size": 12.4, "mean_absolute_difference_in_changes_between_members_as_percent_of_their_mean_size": 9.4}, "PBE0-D3(BJ) against ωB97M-V": {"on_each_member's_sign": {"agree": 21, "disagree": 0, "too_close_to_tell": 3}, "on_each_pair's_order": {"agree": 257, "disagree": 1, "too_close_to_tell": 18}, "mean_difference": 3.07, "mean_absolute_difference_as_percent_of_the_mean_size": 7.5, "mean_absolute_difference_in_changes_between_members_as_percent_of_their_mean_size": 7.1}, "r²SCAN-D4 against ωB97M-V": {"on_each_member's_sign": {"agree": 20, "disagree": 0, "too_close_to_tell": 4}, "on_each_pair's_order": {"agree": 255, "disagree": 2, "too_close_to_tell": 19}, "mean_difference": 7.27, "mean_absolute_difference_as_percent_of_the_mean_size": 15.2, "mean_absolute_difference_in_changes_between_members_as_percent_of_their_mean_size": 12.4}}}, {"quantity": "the enthalpy of the fastest path's highest saddle over the free reactants at 298 K, in kJ/mol", "methods_and_checks": ["Single points in def2-TZVPD in PySCF, on ωB97X-D3(BJ) structures (or in a few cases ωB97X-V's) that the learned potential OrbMol-v2 proposed, with harmonic thermal terms. Each is one reaction of free molecules in the gas, which was listed by rule, and the pair may react faster in another way. Against measurements on small molecules, ωB97M-V missed three of our five marks. Its reaction enthalpies are off by 7 kJ/mol on average (8%) in 27 cases with no transition metal, which passed, and by 20 (24%) in 14 with one, which missed. Its 16 rates of abstraction are off threefold on average, which passed. Its 12 other rates are off twentyfold, and their changes between like cases by 106%, which missed. The worst are its only two of transition metals: Ti(NMe2)4 with NH3 is ten million times too slow, for no known reason, and Fe(CO)4 with H2, which changes spin, 20,000 times too fast. Its 20 activation energies are off by 7 kJ/mol (42%), which missed. In that order CCSD(T), which lacks that Ti case, is off by 6%, 16%, elevenfold, eightfold and 21%. Four more cases have no calculated rate. Nearly all the rates are of silanes and germanes, and none is of Mo, W, Ru, Rh or Ir, nor of an exchange between centres, a silylation, an addition to an oxo or a transfer of O."], "members": [{"member": "BBr3 + BH3 → BHBr2 + BH2Br", "note": "Its own record has doubts.", "ωB97M-V": -11.2, "PW6B95-D3(BJ)": -15.1, "PBE0-D3(BJ)": -20.4, "r²SCAN-D4": -17.2}, {"member": "SiBr4 + BH3 → SiHBr3 + BH2Br", "ωB97M-V": 56.6, "PW6B95-D3(BJ)": 40.4, "PBE0-D3(BJ)": 32.9, "r²SCAN-D4": 40.0}, {"member": "SiH2Br2 + BH3 → SiH3Br + BH2Br", "ωB97M-V": 40.2, "PW6B95-D3(BJ)": 24.4, "PBE0-D3(BJ)": 17.8, "r²SCAN-D4": 23.4}, {"member": "SiHBr3 + BH3 → SiH2Br2 + BH2Br", "ωB97M-V": 47.4, "PW6B95-D3(BJ)": 31.6, "PBE0-D3(BJ)": 25.0, "r²SCAN-D4": 31.6}], "agreement": {"margin": 4.0, "all methods": {"on_each_member's_sign": {"agree": 4, "disagree": 0}, "on_each_pair's_order": {"agree": 6, "disagree": 0}}, "PW6B95-D3(BJ) against ωB97M-V": {"on_each_member's_sign": {"agree": 4, "disagree": 0}, "on_each_pair's_order": {"agree": 6, "disagree": 0}, "mean_difference": -12.9, "mean_absolute_difference_as_percent_of_the_mean_size": 33.3, "mean_absolute_difference_in_changes_between_members_as_percent_of_their_mean_size": 17.5}, "PBE0-D3(BJ) against ωB97M-V": {"on_each_member's_sign": {"agree": 4, "disagree": 0}, "on_each_pair's_order": {"agree": 6, "disagree": 0}, "mean_difference": -19.4, "mean_absolute_difference_as_percent_of_the_mean_size": 50.0, "mean_absolute_difference_in_changes_between_members_as_percent_of_their_mean_size": 20.7}, "r²SCAN-D4 against ωB97M-V": {"on_each_member's_sign": {"agree": 4, "disagree": 0}, "on_each_pair's_order": {"agree": 6, "disagree": 0}, "mean_difference": -13.8, "mean_absolute_difference_as_percent_of_the_mean_size": 35.5, "mean_absolute_difference_in_changes_between_members_as_percent_of_their_mean_size": 15.8}}}]}